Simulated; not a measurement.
{"property": "segregation of a dopant, solute or vacancy to a planar fault", "host": "InN", "host_structure": "wurtzite", "fault": "inversion domain boundary of the type IDB* on (1 0 -1 0)", "guest": "Sn on a site of In, at a charge of +1", "series": ["Guests on sites of In at the inversion domain boundary of the type IDB* on (1 0 -1 0) in wurtzite InN"], "definition": "A segregation energy is that of the cell with the guest at a site, less that with it at the reference, 8.2 Å from the fault's middle. A negative one means that the fault binds the guest. The two elements change places across the boundary, and one side is shifted by c/2, so that as built no like atoms bond. The cell has a uniform background of opposite charge, and no free carriers. The record is for this charge alone, which needn't be the stable one.", "method": "r²SCAN, with plane waves and PAW, in a fixed periodic cell of 288 sites, in which the faults lie 18 Å apart and the guest 10.6 Å from its images. The learned potential PET-MAD, which knows no charge, relaxed 24 starts, with the guest or its neighbours pushed off each site. r²SCAN relaxed every atom, from each ideal site, shaken and without symmetry. The plane waves faded out smoothly about a cutoff of 510 eV, with Gaussian smearing of 0.01 eV, and energies are taken to zero width. The k-mesh was 2×2×1, shifted off Γ. The DFT code's search for lower electronic states ran on each final structure, and included magnetic ones. HSE06 and PBEsol repeated the main sites as single points on r²SCAN's structures, at 480 and 480 eV. The structures were scaled by 0.998 for PBEsol, which brings the pure host to that functional's own volume. There is no spin–orbit coupling, and no vibration or temperature. Neighbours are listed out to 2.64 Å, or to 1.22 times the nearest one's distance if that is more.", "known_errors": "No segregation energy has been checked against a measurement. Wider or longer cells moved ten guests' energies by 0.003 eV (3%) on average, and at most by 0.019. A search with about three times the starts, and harder shakes, changed one of 32 cases drawn at random by over 0.01 eV: an interstitial H, by 0.08. None of those guests had a lone pair.", "segregation_energy_on_the_site_nearest_the_fault's_middle_eV": {"r2SCAN": 0.034, "HSE06": 0.031, "PBEsol": 0.03}, "agreement": "The methods agree on the sign. They span 0.004, or 13% of their mean size.", "lowest_site_near_the_fault": {"height_ang": -2.07, "segregation_energy_eV": {"r2SCAN": -0.095, "HSE06": -0.094, "PBEsol": -0.089}}, "sites": [{"height_ang": -1.08, "segregation_energy_eV": {"r2SCAN": 0.034, "HSE06": 0.031, "PBEsol": 0.03}, "r2SCAN": {"without_the_guest": {"neighbours_ang": "2 N at 2.145, 1 N at 2.161, 1 N at 2.207", "bader_charge_e": 1.55}, "neighbours_ang": "2 N at 2.077, 1 N at 2.083, 1 N at 2.107", "move_off_the_site_ang": 0.03, "bader_charge_e": 1.99, "gap_on_a_mesh_that_misses_the_band_edges_eV": 1.08}}, {"height_ang": -2.07, "segregation_energy_eV": {"r2SCAN": -0.095, "HSE06": -0.094, "PBEsol": -0.089}, "r2SCAN": {"without_the_guest": {"neighbours_ang": "2 N at 2.141, 2 N at 2.167", "bader_charge_e": 1.56}, "neighbours_ang": "2 N at 2.070, 2 N at 2.088", "move_off_the_site_ang": 0.0, "bader_charge_e": 2.01, "gap_on_a_mesh_that_misses_the_band_edges_eV": 1.08}}, {"height_ang": -4.13, "segregation_energy_eV": {"r2SCAN": 0.023}, "r2SCAN": {"without_the_guest": {"neighbours_ang": "2 N at 2.159, 2 N at 2.167", "bader_charge_e": 1.55}, "neighbours_ang": "3 N at 2.086, 1 N at 2.090", "move_off_the_site_ang": 0.01, "bader_charge_e": 2.0, "gap_on_a_mesh_that_misses_the_band_edges_eV": 1.08}}, {"height_ang": -5.15, "segregation_energy_eV": {"r2SCAN": -0.012}, "r2SCAN": {"without_the_guest": {"neighbours_ang": "3 N at 2.161, 1 N at 2.171", "bader_charge_e": 1.55}, "neighbours_ang": "3 N at 2.085, 1 N at 2.093", "move_off_the_site_ang": 0.01, "bader_charge_e": 2.0, "gap_on_a_mesh_that_misses_the_band_edges_eV": 1.09}}, {"height_ang": -7.2, "segregation_energy_eV": {"r2SCAN": 0.006}, "r2SCAN": {"without_the_guest": {"neighbours_ang": "3 N at 2.162, 1 N at 2.170", "bader_charge_e": 1.55}, "neighbours_ang": "3 N at 2.085, 1 N at 2.092", "move_off_the_site_ang": 0.01, "bader_charge_e": 1.99, "gap_on_a_mesh_that_misses_the_band_edges_eV": 1.1}}, {"height_ang": -8.22, "role": "the reference", "stands_at_eV": 0.0, "r2SCAN": {"without_the_guest": {"neighbours_ang": "3 N at 2.161, 1 N at 2.171", "bader_charge_e": 1.55}, "neighbours_ang": "3 N at 2.085, 1 N at 2.093", "move_off_the_site_ang": 0.01, "bader_charge_e": 2.0, "gap_on_a_mesh_that_misses_the_band_edges_eV": 1.11}}], "clean_fault_r2SCAN": {"energy_mJ_per_m2": 209, "expansion_along_the_normal_ang": 0.058, "volume_for_each_site_ang3": 15.64}, "perfect_crystal_r2SCAN": {"space_group": "P6_3mc (186)", "unstrained_cell_to_which_the_indices_refer": {"a_ang": 3.548, "b_ang": 3.548, "c_ang": 5.722, "alpha": 90.0, "beta": 90.0, "gamma": 120.0}, "bulk_modulus_at_fixed_shape_and_sites_GPa": 140, "unstrained_gap_eV": 0.08}, "structures_r2SCAN": {"about": "The atoms are those nearest the guest, in Å from it, with z along the fault's normal.", "cell_ang": [[10.643, 0.0, 0.0], [0.0, 11.444, 0.0], [0.0, 0.0, 36.984]], "at_a_height_of_-1.08_ang": ["Sn 0.000 0.000 0.000", "N -1.711 0.675 -0.963", "N 1.711 0.675 -0.963", "N -0.001 0.029 2.083", "N 0.000 -2.107 -0.021", "In -0.001 -2.217 2.174", "In -1.768 2.878 -0.983", "In 1.768 2.878 -0.983", "In -1.790 -2.862 -1.007", "In 1.790 -2.862 -1.007", "N 0.000 3.529 0.019", "In -1.766 -0.011 -3.072", "In 1.767 -0.011 -3.072", "In 3.559 0.024 0.003", "In -3.559 0.024 0.003", "In 1.785 0.695 3.148", "In -1.788 0.695 3.148"], "at_the_reference": ["Sn 0.000 0.000 0.000", "N 0.000 0.669 -1.973", "N 1.713 0.667 0.986", "N -1.713 0.667 0.986", "N 0.000 -2.093 0.000", "In 1.788 -2.860 1.032", "In -1.788 -2.860 1.032", "In 0.000 -2.860 -2.068", "In 1.771 2.878 1.023", "In -1.771 2.878 1.023", "In 0.000 2.878 -2.050", "N 0.000 3.549 -0.001", "In 1.789 -0.005 -3.075", "In -1.789 -0.005 -3.075", "In 3.559 -0.005 -0.011", "In -3.560 -0.005 -0.011", "In 1.767 -0.002 3.092", "In -1.767 -0.002 3.092"]}, "run_times": ["r²SCAN relaxation of the perfect crystal, in the DFT code (4 atoms): 14 s on 8 vCPUs (AMD EPYC).", "a search of a boundary's structures on the learned potential PET-MAD (48 atoms): 53 s on 16 vCPUs (AMD EPYC).", "r²SCAN relaxation of a fault, with single points of it and of the perfect crystal, in the DFT code (48 atoms): 321 s on 16 vCPUs (AMD EPYC).", "a search of a guest's sites and forms on the learned potential PET-MAD (288 atoms): 108 s on 16 vCPUs (Intel Xeon).", "r²SCAN runs of the wide cell without a guest, in the DFT code, 2 runs (288 atoms): 92 to 540 s each on 16 vCPUs (Intel Xeon).", "r²SCAN relaxation and single point of a guest at one site, in the DFT code, 6 runs (288 atoms): 1,043 to 2,494 s each on 16 vCPUs (AMD EPYC, Intel Xeon).", "HSE06 single points on r²SCAN's structures, in the DFT code (288 atoms): 141 s on one H100.", "PBEsol search for the perfect crystal's volume, in the DFT code (4 atoms): 5 s on 8 vCPUs (AMD EPYC).", "PBEsol single points on r²SCAN's structures, in the DFT code, 3 runs (288 atoms): 758 to 1,183 s each on 16 vCPUs (AMD EPYC 9755, Intel Xeon)."]}